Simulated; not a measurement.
{"formula": "CaHAt2", "space_group": "P-1", "property": "Bader charges", "method": {"name": "r²SCAN+rVV10, with Bader's analysis of the density", "program": "our DFT code", "known_error": "In our tests on over 100 crystals, our DFT code's and VASP's mean charges of an element differed by 0.01 e in the median, and by about 0.3 e at most, in perchlorates, where our DFT code's match a calculation with all the electrons."}, "notes": ["A Bader charge is not an oxidation state: in a salt it's usually smaller, and in an alloy it also counts how the atoms share the space.", "Our own script averages the atoms' charges, and gives any maximum of the density on a bond between two like atoms of a non-metal or metalloid to those atoms.", "The values leave out spin–orbit coupling.", "The remaining notes are on the crystal's structure and ground state.", "Nearly all the compounds of At from which the hull is built are copies of like elements' compounds, so a missing competing phase is likelier than usual.", "Spin–orbit coupling, left out unless a result names it, is strong in At. In our r²SCAN tests it raised four astatides' formation energies by 0.2 eV per At atom, lowered KAtF₄'s by as much, and narrowed the astatides' gaps by up to 0.9 eV.", "The gap in r²SCAN+rVV10 is typically 20 to 30% too narrow, by our tests.", "With spin–orbit coupling a gap in r²SCAN+rVV10 is usually too narrow, so it needn't be nearer the real one than the gap without."], "values": {"mean_charges_e": {"Ca": 1.5, "H": -0.02, "At": -0.74}, "mean_basin_volumes_Å3": {"Ca": 15.2, "H": 8.0, "At": 58.3}}, "structure": {"cell": {"a": 4.588, "b": 7.972, "c": 9.023, "alpha": 116.78, "beta": 104.64, "gamma": 90.07}, "sites": [["Ca", "2i", 0.2448, 0.2461, 0.4912], ["H", "2i", 0.0584, 0.0296, -0.0033], ["At", "2i", 0.132, 0.4704, 0.2625], ["At", "2i", 0.371, 0.0487, 0.7407]], "relaxed_in": "r²SCAN+rVV10", "starting_structure": "a guess, made by putting other elements into another crystal's structure, with its cell estimated from like compounds, by learned potentials and a fit to DFT's volumes"}, "ground_state": {"method": "r²SCAN+rVV10", "program": "our DFT code", "energy_above_hull_meV_per_atom": 22, "magnetic_order": "none"}, "run_times": {"this_property": ["Our DFT code, r²SCAN+rVV10 single point with Bader charges (8 atoms, 144 k-points): 17 s on 16 vCPUs (Intel Xeon)."]}}